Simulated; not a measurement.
{"material": "I4/mmm Ba₂ZrS₄(110) on R-3m RbSmO₂(10-14)", "family": "junctions of semiconductors and insulators", "design": {"substrate": "RbSmO2", "film": "Ba2ZrS4", "fit": 1}, "method": "One abrupt interface between two stoichiometric slabs in vacuum, at 0 K, with the film strained to the substrate. Indices are on the axes of each space group's standard setting. Each crystal was relaxed beforehand in r²SCAN+rVV10 in VASP. The learned potential PET-MAD ranked its faces and endings, and with D3 chose the arrangement, and but for magnetic metals and some other magnets set the film's thinning and inner displacements and each slab's far face, which DFT holds as they are. r²SCAN+rVV10 in our DFT code (PAW, 480 eV, dipole correction) relaxed up to 6 Å on each side of the interface, and the same atoms of each slab alone, for up to three pairs of endings. The values are those of the pair with the highest work of separation less the cost of its two cuts, which is the potential's less what the bare slabs gain in DFT. Band edges are those of the unstrained bulk crystals in HSE06, plus any spin–orbit shift from r²SCAN in VASP, lined up by the atoms' potentials in each slab's middle, and followed to the interface along any field there.", "check_against_measurements": {"summary": "The valence offsets were compared with published measurements on 103 pairs, whatever face was measured, and the conduction offsets on 40, many of them derived from measured gaps. They were 0.91 and 0.93 eV off (root mean square). Half of the valence offsets were within 0.38 eV, but 19 missed by over 1 eV, and the worst by 3.9 eV. Sorted afterwards, those with a face that is said to be made neutral by a partly filled plane, or with a warning of a field, did no better than predicting no change, and those with a gap of over 6 eV were about 1.2 eV off. The work and the dipole are unchecked. About a fifth of the library was added after this comparison: most of its magnets, ordered alloys and semimetals, every crystal of over 24 atoms, and those with Pr, Nd or a noble gas.", "properties": {"valence offset": {"bar": "missed, with a mean error in a change of 0.92 eV, against a bar of 0.35 and 1.76 for predicting no change", "least_change_taken_as_resolved": "0.95 eV"}, "conduction offset": {"bar": "missed, with a mean error in a change of 0.70 eV, against a bar of 0.35 and 1.42 for predicting no change", "least_change_taken_as_resolved": "0.95 eV"}}}, "known_limit": "Where our DFT code holds a lanthanide's 4f shell in the core, it uses pslibrary's PAW files with an added f projector. That projector was set by agreement with VASP, so a repeat in VASP isn't wholly independent. Our DFT code often warns that a k-mesh, which is shifted off Γ, lacks the crystal's symmetry. For 107 bulk crystals with that warning, the HSE06 gaps were within 0.1 eV of VASP's. Its effect on the slabs is untested.", "warnings": ["The 4f electrons of Sm are held in the core, as for a trivalent atom, by pslibrary's PAW files with an added f projector that was set by agreement with VASP.", "Nothing tests how far the two crystals would react in time, or whether this interface could be grown. Other faces, endings or oxygen contents can give very different values."], "caution": "Some of these results are doubtful; see the notes after them.", "substrate": {"formula": "RbSmO2", "space_group": "R-3m", "lattice_lengths_A": [3.572, 3.572, 19.51], "face": "(10-14)", "cells_in_the_ending": 1, "outer_planes_before_relaxing": "RbSmO, O at 0.5 Å, RbSmO at 2.8 Å", "on_the_relaxed_bare_face": "each element's outermost atom lies at a depth of 0.0 Å for Rb, 0.2 Å for O and 0.4 Å for Sm", "hse06_gap_eV": 4.88, "r2scan_rvv10_gap_without_spin_orbit_coupling_eV": 3.89, "spin_orbit_coupling_included": true, "bare_ionisation_energy_eV": 4.72, "bare_electron_affinity_eV": -0.17}, "film": {"formula": "Ba2ZrS4", "space_group": "I4/mmm", "lattice_lengths_A": [4.958, 4.958, 15.764], "face": "(110)", "cells_in_the_ending": 1, "outer_planes_before_relaxing": "S, Ba₂ZrS₂ at 1.8 Å (the cut goes through a plane of S₂, and leaves it partly filled, with S)", "on_the_relaxed_bare_face": "each element's outermost atom lies at a depth of 0.0 Å for S, 1.4 Å for Zr and 1.8 Å for Ba", "note": "The lattice lengths are the unstrained crystal's, and the bare levels the strained film's.", "hse06_gap_eV": 1.36, "r2scan_rvv10_gap_without_spin_orbit_coupling_eV": 0.9, "spin_orbit_coupling_included": true, "bare_ionisation_energy_eV": 6.25, "bare_electron_affinity_eV": 4.89}, "fit": "1 cell of Ba₂ZrS₄(110) on 2 of RbSmO₂(10-14), with [1-10] along [1-210], in 55.0 Å² and 105 atoms; the film is strained by +1.9% and −2.3% in the plane and +0.0% along its normal", "values": {"valence_offset_eV": 1.03, "conduction_offset_eV": -2.49, "work_of_separation_J_per_m2": 0.82, "shortest_distance_across_A": 1.95, "interface_dipole_eV": 2.56, "alignment": "straddling (type I), with the lower conduction edge in Ba₂ZrS₄ and the higher valence edge in Ba₂ZrS₄"}, "standard_errors": {}, "definitions": {"valence_offset_eV": "The film's valence edge less the substrate's.", "conduction_offset_eV": "The film's conduction edge less the substrate's.", "work_of_separation_J_per_m2": "The energy to part the interface into two relaxed slabs, with the film still strained.", "shortest_distance_across_A": "The shortest distance between an atom of the substrate and one of the film.", "interface_dipole_eV": "How far joining raises the film's levels against the substrate's, from where a common vacuum level puts them."}, "search": ["the learned potential PET-MAD, with D3's dispersion, relaxed 32 placings, and has a work of separation of 0.84 J/m² for this one", "RbSmO₂ ends, before relaxing and in one cell of its face, in RbSmO, O at 0.5 Å, RbSmO at 2.8 Å", "Ba₂ZrS₄ ends, before relaxing and in one cell of its face, in S, Ba₂ZrS₂ at 1.8 Å (the cut goes through a plane of S₂, and leaves it partly filled, with S)", "the potential has no spin, and was given Y in place of Sm"], "other_endings": [], "bonding": "shortest distance across 1.95 Å (Zr–O, the film's atom first); contacts within 1.17 times their covalent radii and 0.7 Å of both atoms' shortest: Zr–O 1.8 per nm² at 1.95 Å, S–Sm 3.6 per nm² at 2.89–3.43 Å, S–Rb 7.3 per nm² at 3.37–3.78 Å, Ba–Rb 1.8 per nm² at 4.06 Å", "structure": {"cell_A": [[-7.144, 0.0, 0.0], [-3.572, -7.701, 0.0], [0.0, 0.0, 56.0]], "symbols": "O Rb Sm O O Rb Sm O O Rb Sm O O Rb Sm O O Rb Sm O O Rb Sm O O Rb Sm O O Rb Sm O O Rb Sm O O Rb Sm O O Rb Sm O O Rb Sm O O Rb Sm O O Rb Sm O S Ba Ba Zr S S S S Ba Ba Zr S S S S Ba Ba Zr S S S S Ba Ba Zr S S S S Ba Ba Zr S S S S Ba Ba Zr S S S S Ba Ba Zr S S S", "substrate_atoms": 56, "positions_from_the_learned_potential_A": [[-5.36, -7.42, 7.24], [-7.14, -2.18, 6.98], [-7.15, -6.06, 7.48], [-5.36, -4.48, 7.58], [-7.14, -5.85, 9.63], [-5.35, -0.59, 9.85], [-5.36, -4.33, 9.84], [-7.14, -2.87, 10.12], [-5.36, -4.32, 12.16], [-7.14, -6.63, 12.4], [-7.14, -2.78, 12.4], [-5.36, -1.23, 12.63], [-3.57, -2.67, 14.77], [-5.36, -4.97, 15.01], [-5.36, -1.12, 15.01], [-7.14, -7.27, 15.25], [-5.36, -1.01, 17.38], [-7.14, -3.31, 17.62], [-7.14, -7.16, 17.62], [-5.36, -5.62, 17.86], [-3.55, -7.06, 19.88], [-5.4, -1.62, 20.33], [-5.35, -5.57, 20.17], [-7.12, -4.12, 20.43], [-5.3, -5.3, 22.38], [-7.44, -7.61, 23.39], [-7.23, -4.06, 22.68], [-5.99, -2.5, 23.79], [-8.93, -7.42, 7.24], [-3.56, -2.18, 6.98], [-3.58, -6.06, 7.48], [-8.93, -4.48, 7.58], [-3.57, -5.85, 9.63], [-1.78, -0.59, 9.85], [-8.93, -4.33, 9.84], [-3.57, -2.87, 10.12], [-8.93, -4.32, 12.16], [-3.57, -6.63, 12.4], [-3.57, -2.78, 12.4], [-1.79, -1.23, 12.63], [-7.14, -2.67, 14.77], [-8.93, -4.97, 15.01], [-1.79, -1.12, 15.01], [-3.57, -7.27, 15.25], [-1.79, -1.01, 17.38], [-3.57, -3.31, 17.62], [-3.57, -7.16, 17.62], [-8.93, -5.62, 17.86], [-7.17, -7.06, 19.89], [-1.81, -1.64, 20.11], [-8.92, -5.59, 20.11], [-3.57, -4.06, 20.38], [-8.98, -5.51, 22.47], [-0.36, -0.1, 23.23], [-3.41, -4.03, 22.59], [-1.71, -2.61, 22.51], [-3.77, -2.75, 49.02], [-2.42, -5.01, 47.25], [-2.42, -0.51, 47.25], [-5.66, -2.75, 47.57], [-6.26, -0.34, 47.52], [-6.25, -5.17, 47.52], [-7.85, -2.76, 45.84], [-4.31, -2.75, 45.58], [-6.03, -4.89, 43.93], [-6.04, -0.62, 43.93], [-2.34, -2.76, 44.0], [-2.42, -0.2, 43.96], [-9.57, -5.31, 43.96], [-4.19, -2.76, 42.22], [-7.76, -2.75, 42.22], [-2.4, -4.92, 40.47], [-2.4, -0.59, 40.47], [-5.97, -2.75, 40.47], [-5.97, -0.21, 40.47], [-5.97, -5.3, 40.47], [-7.76, -2.76, 38.71], [-4.19, -2.75, 38.71], [-5.97, -4.92, 36.96], [-5.97, -0.59, 36.96], [-2.4, -2.75, 36.96], [-2.4, -0.21, 36.96], [-9.55, -5.3, 36.96], [-4.19, -2.76, 35.21], [-7.76, -2.75, 35.21], [-2.4, -4.92, 33.45], [-2.4, -0.59, 33.45], [-5.97, -2.75, 33.45], [-5.97, -0.21, 33.45], [-5.97, -5.3, 33.45], [-7.76, -2.76, 31.7], [-4.19, -2.75, 31.7], [-6.0, -4.87, 30.14], [-5.96, -0.71, 29.98], [-2.4, -2.83, 29.86], [-2.45, -0.21, 29.98], [-9.48, -5.37, 30.01], [-4.28, -2.9, 28.21], [-7.73, -2.76, 28.11], [-9.38, -5.01, 26.83], [-2.38, -0.46, 26.96], [-5.64, -2.73, 25.68], [-6.05, -0.29, 26.25], [-6.39, -5.19, 25.65], [-3.23, -2.72, 25.08]], "relaxed_positions_A": [[-5.36, -7.42, 7.24], [-7.14, -2.18, 6.98], [-7.15, -6.06, 7.48], [-5.36, -4.48, 7.58], [-7.14, -5.85, 9.63], [-5.35, -0.59, 9.85], [-5.36, -4.33, 9.84], [-7.14, -2.87, 10.12], [-5.36, -4.32, 12.16], [-7.14, -6.63, 12.4], [-7.14, -2.78, 12.4], [-5.36, -1.23, 12.63], [-3.57, -2.67, 14.77], [-5.36, -4.97, 15.01], [-5.36, -1.12, 15.01], [-7.14, -7.27, 15.25], [-5.36, -1.01, 17.38], [-7.14, -3.31, 17.62], [-7.14, -7.16, 17.62], [-5.36, -5.62, 17.86], [-3.54, -7.07, 19.98], [-5.39, -1.6, 20.3], [-5.36, -5.56, 20.26], [-7.13, -4.01, 20.53], [-5.32, -5.34, 22.52], [-7.23, -7.54, 23.41], [-7.23, -3.95, 22.82], [-5.64, -2.5, 23.88], [-8.93, -7.42, 7.24], [-3.56, -2.18, 6.98], [-3.58, -6.06, 7.48], [-8.93, -4.48, 7.58], [-3.57, -5.85, 9.63], [-1.78, -0.59, 9.85], [-8.93, -4.33, 9.84], [-3.57, -2.87, 10.12], [-8.93, -4.32, 12.16], [-3.57, -6.63, 12.4], [-3.57, -2.78, 12.4], [-1.79, -1.23, 12.63], [-7.14, -2.67, 14.77], [-8.93, -4.97, 15.01], [-1.79, -1.12, 15.01], [-3.57, -7.27, 15.25], [-1.79, -1.01, 17.38], [-3.57, -3.31, 17.62], [-3.57, -7.16, 17.62], [-8.93, -5.62, 17.86], [-7.19, -7.07, 19.99], [-1.79, -1.65, 20.15], [-8.94, -5.54, 20.21], [-3.6, -3.96, 20.49], [-9.01, -5.4, 22.65], [-0.17, 0.03, 23.25], [-3.5, -3.86, 22.77], [-1.71, -2.42, 22.6], [-3.73, -2.66, 49.23], [-2.38, -4.91, 47.47], [-2.38, -0.41, 47.46], [-5.62, -2.66, 47.78], [-6.22, -0.24, 47.74], [-6.21, -5.08, 47.74], [-7.81, -2.67, 46.05], [-4.27, -2.66, 45.8], [-5.99, -4.8, 44.15], [-6.0, -0.53, 44.15], [-2.3, -2.66, 44.22], [-2.38, -0.1, 44.18], [-9.53, -5.22, 44.17], [-4.14, -2.66, 42.43], [-7.72, -2.66, 42.43], [-2.36, -4.82, 40.68], [-2.36, -0.5, 40.68], [-5.93, -2.66, 40.68], [-5.93, -0.12, 40.68], [-5.93, -5.2, 40.68], [-7.72, -2.66, 38.93], [-4.15, -2.66, 38.93], [-5.93, -4.82, 37.17], [-5.93, -0.5, 37.17], [-2.36, -2.66, 37.17], [-2.36, -0.12, 37.18], [-9.5, -5.2, 37.17], [-4.14, -2.66, 35.42], [-7.72, -2.66, 35.42], [-2.36, -4.82, 33.67], [-2.36, -0.5, 33.67], [-5.93, -2.66, 33.67], [-5.93, -0.12, 33.67], [-5.93, -5.2, 33.67], [-7.72, -2.66, 31.91], [-4.15, -2.66, 31.91], [-5.93, -4.75, 30.32], [-5.89, -0.62, 30.2], [-2.36, -2.71, 30.05], [-2.42, -0.1, 30.18], [-9.49, -5.27, 30.2], [-4.19, -2.76, 28.38], [-7.64, -2.67, 28.4], [-9.23, -4.94, 27.04], [-2.12, -0.34, 27.14], [-5.39, -2.63, 25.8], [-6.02, -0.23, 26.34], [-6.23, -5.04, 25.92], [-2.97, -2.62, 25.33]], "largest_force_eV_per_A": 0.013}, "notes_on_the_results": {"warnings": ["Ba₂ZrS₄'s bare levels, and so the dipole, are those of its partly filled plane, and may be far from a real surface's. So may the line-up, where the crystals hardly bond.", "The joined cell has rearranged, moving an atom of S in Ba₂ZrS₄ by 1.2 Å, and another search could end elsewhere."]}, "run_times": ["structure search with the learned potential PET-MAD and D3 (105 atoms): 200 s on 16 vCPUs (AMD EPYC).", "r²SCAN+rVV10 potentials and edges of a bulk crystal in our DFT code, 2 runs (4 to 7 atoms): 6 to 7 s each on 16 vCPUs (AMD EPYC, Intel Xeon).", "HSE06 band edges of a bulk crystal in our DFT code (4 atoms): 40 s on 16 vCPUs (AMD EPYC).", "HSE06 band edges of a bulk crystal in our DFT code (7 atoms): 10 s on 16 vCPUs (AMD EPYC).", "r²SCAN+rVV10 relaxation of a slab in our DFT code, 3 runs (49 to 105 atoms): 46 to 984 s each on 16 vCPUs (AMD EPYC, Intel Xeon).", "r²SCAN+rVV10 single point of a slab in our DFT code, 3 runs (49 to 105 atoms): 47 to 161 s each on 16 vCPUs (AMD EPYC)."]}